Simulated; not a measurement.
{"property": "local vibrational modes of a defect", "host": "monoclinic HfO₂", "formula": "HfO2", "defect": "C on a site of O paired with C on a site of O", "symbol": "C_O–C_O", "charge": "0", "space_group_of_the_host": "P2_1/c", "series": ["Local modes of C on a site of O paired with another defect, in monoclinic HfO₂", "Local modes of C_O–C_O in monoclinic HfO₂, by charge", "Local modes of C_O–C_O(0) across hosts"], "method": "Every value is calculated by DFT, and not measured, in the plane-wave PAW program VASP 6.6.1, and is in the meta-GGA r²SCAN unless it's under another method's name. The cell has 96 sites, on the lattice of r²SCAN in our DFT code, with one mean-value k-point, a cutoff of 500 eV and the PAW files C_GW_new, Hf_sv_GW and O_GW_new. Each run began with a rough one in PBEsol. The form and spin that it starts from were the lowest at this charge in HSE06, in a search of many sites, shapes and spins in our DFT code, on an earlier build, in which this charge is stable for some Fermi levels. That leaves out states whose carrier spreads into the host's bands. Such a search misses a lower form in about 4% of cases. r²SCAN relaxed that start, and moved each light atom (C#2 and C#1) by ±0.02 Å along three axes. The other force constants began as the perfect supercell's in r²SCAN, with guessed springs for new bonds. Those that a local mode needs were then calculated, by further moves along it, until at least 95% of it lay along calculated moves. That analysis is by our own code. To compare methods, the screened hybrid HSE06 and the GGAs PBEsol and RPBE were each set to relax the defect in that cell, and to move it there along the highest of those modes, up to three (only the highest of a degenerate set), allowing for a small change in their shape. All keep that one lattice. Each method's own would change its values. There is no dispersion term, spin–orbit coupling, temperature or zero-point expansion of the lattice.", "lab_check": "For modes of heavier atoms, r²SCAN passed a check against 45 measured lines in semiconductors, with none in an oxide. It found no mode for one. Its harmonic values of the rest were 2.0% off on average and 9% at worst, and its changes between defects in one host were 8% off, with the right sign in 269 of the 270 that were over 3%. HSE06 was about 2% off, and PBEsol and RPBE 3 to 4% too low. Over both H and heavier atoms, 45 isotope shifts were 4.6% off. Most of the measured lines were read in abstracts, reviews and tables, and no mode in a gap of the host's bands was among them.", "known_error": "In 95 defects in oxides, nitrides and other crystals with wide gaps, a cell of about twice this size changed local modes by 0.5% on average and 2.6% at most, but for one that relaxed otherwise. A 2×2×2 k-mesh changed those of about 120 defects by 0.2% on average and 3% at most. Harder PAW files at 950 eV changed 115 defects' modes by 0.5% on average and 7% at most. Moving every atom changed three defects' by at most 0.2%. A mode near a band's edge can count as local in one cell and not in another, and one can be missed if it's weakly localised, above all in a gap, or if it lies mostly on a displaced neighbour. Under 1,000 cm⁻¹ HSE06's values, which come from its forces, are now and then rough. ", "definitions": "A local mode here lies outside the perfect crystal's phonon bands (over 1% above their top, or in a gap and 2.5% clear of them), and has at least 30% of its kinetic energy on the light atoms and their neighbours. The defect's other atoms may have modes of their own, which are given apart, and only where they were calculated and lie over 2% above the bands. The point group is that of the atoms within about 3 Å of the defect, to 0.05 Å. Modes that it makes degenerate are given as one, at their mean, since the cell's shape and its k-points can split them, and can lower the point group too. Wavenumbers are harmonic unless they're called anharmonic, and are for each element's commonest isotope. Whether a mode shows in infrared absorption or Raman scattering isn't calculated. A light atom's force constants and own wavenumbers are with every other atom held, along its three principal axes, and aren't lines of a spectrum. Its quartiles are those of the wavenumbers among which its kinetic energy along that axis is shared once all atoms move. Inside the host's bands these are rough, since they rest mostly on the perfect crystal's force constants, and are no sharp lines. A small v is a vacancy.", "structure_in_r²SCAN": {"shape": "One C lies 0.70 Å from a 4-fold site of O, with 1 C at 1.39 Å, 4 Hf at 2.14 to 2.51 Å and 3 O at 2.66 to 2.75 Å. One C lies 0.48 Å from a 3-fold site of O, with 1 C at 1.39 Å, 3 Hf at 2.17 to 2.38 Å and 1 O at 2.76 Å. Those two atoms are 1.39 Å apart.", "point_group": "C1", "atoms_Å": {"C#1": "0.000 0.000 0.000", "C#2": "-1.190 -0.406 -0.583", "Hf#3": "-1.030 -1.173 1.460", "Hf#4": "-0.411 1.307 -1.657", "Hf#5": "-3.301 -1.458 -0.923", "Hf#6": "1.674 -1.490 -0.977", "Hf#7": "1.234 1.506 1.586", "O#8": "0.185 2.651 -0.062"}, "largest_force_left_eV/Å": 0.007}, "electrons_in_r²SCAN": {"net_spin_μB": 0, "least_gap_within_one_spin_at_the_k_point_eV": 1.47, "energies_of_other_net_spins_above_it_unrelaxed_eV": {"2 μB": 1.07}}, "top_of_the_host's_phonon_bands_in_r²SCAN": "820 cm⁻¹, from the force constants of a perfect cell of 144 sites. Those lack the long-range field of the longest longitudinal optical waves, which may lie higher, or in a gap. Without that field a gap among the optical bands can also close, and a mode in it then isn't listed.", "local_modes": [{"r²SCAN_wavenumber_cm⁻¹": 1327, "degeneracy": 1, "lies": "62% above the host's phonon bands", "motion": "It mainly stretches C#1–C#2.", "shares_of_its_kinetic_energy": {"C#2": 0.52, "C#1": 0.48}, "moves_for_a_longest_of_1": {"C#1": "0.83 0.28 0.39", "C#2": "-0.86 -0.32 -0.40"}, "changes_of_bonds_with_those_moves": {"C#1–C#2": 1.96, "C#2–Hf#4": 0.37, "C#2–Hf#3": 0.33, "C#2–Hf#5": -0.96, "C#1–Hf#3": 0.3, "C#1–Hf#4": 0.29, "C#1–Hf#6": -0.24, "C#1–Hf#7": -0.83, "C#1–O#8": -0.34}, "isotopes_in_r²SCAN": [{"change": "¹³C in place of ¹²C at C#2 and C#1", "wavenumber_cm⁻¹": 1275, "shift_cm⁻¹": -52.2}], "by_method_cm⁻¹": {"r²SCAN": 1327, "HSE06": 1362, "PBEsol": 1317, "RPBE": 1310}, "methods'_range_as_%_of_their_mean": 3.9}], "light_atoms_in_r²SCAN": [{"atom": "C#2", "neighbours_Å": {"C#1": 1.386, "Hf#4": 2.166, "Hf#3": 2.188, "Hf#5": 2.383}, "principal_axes": [{"axis": "-0.85 -0.37 -0.37", "force_constant_eV/Å²": 43.4, "own_wavenumber_cm⁻¹": 992, "quartiles_cm⁻¹": [340, 1330, 1330]}, {"axis": "-0.09 -0.59 0.80", "force_constant_eV/Å²": 24.3, "own_wavenumber_cm⁻¹": 743, "quartiles_cm⁻¹": [740, 760, 770]}, {"axis": "-0.52 0.72 0.47", "force_constant_eV/Å²": 6.72, "own_wavenumber_cm⁻¹": 390, "quartiles_cm⁻¹": [300, 380, 440]}]}, {"atom": "C#1", "neighbours_Å": {"C#2": 1.386, "Hf#3": 2.138, "Hf#4": 2.15, "Hf#6": 2.445, "Hf#7": 2.511, "O#8": 2.658}, "principal_axes": [{"axis": "-0.88 -0.30 -0.37", "force_constant_eV/Å²": 40.5, "own_wavenumber_cm⁻¹": 958, "quartiles_cm⁻¹": [320, 610, 1330]}, {"axis": "-0.14 -0.58 0.80", "force_constant_eV/Å²": 25.4, "own_wavenumber_cm⁻¹": 759, "quartiles_cm⁻¹": [750, 780, 820]}, {"axis": "-0.46 0.75 0.47", "force_constant_eV/Å²": 10.4, "own_wavenumber_cm⁻¹": 486, "quartiles_cm⁻¹": [380, 490, 550]}]}], "bonds_by_method_Å": {"C#1–C#2": {"r²SCAN": 1.386, "HSE06": 1.383, "PBEsol": 1.39, "RPBE": 1.394}}, "host_crystal": {"primitive_cell_Å": ["5.1136 0.0000 -0.0068", "0.0000 5.1816 0.0000", "-0.8647 0.0000 5.2237"], "supercell_matrices": {"96 sites": [[0, 0, -2], [2, 0, 1], [-1, -2, 0]]}}, "run_times": ["r²SCAN relaxation, force constants and local modes, in VASP, in the small cell (96 atoms): 2,823 s on 32 vCPUs (AMD EPYC).", "HSE06 relaxation and displacements, in VASP, in the small cell (96 atoms): 4,715 s on 32 vCPUs (AMD EPYC).", "PBEsol relaxation and displacements, in VASP, in the small cell (96 atoms): 751 s on 16 vCPUs (AMD EPYC).", "RPBE relaxation and displacements, in VASP, in the small cell (96 atoms): 767 s on 16 vCPUs (Intel Xeon).", "r²SCAN single point at another spin, in VASP, in the small cell (96 atoms): 153 s on 32 vCPUs (AMD EPYC)."]}